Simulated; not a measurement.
{"series": "Defects between the sites in silicon, at the charge -1", "what_changes": "the guest", "about": "These values are gathered from the members' own records, and the series may have further members that aren't given here. A pair of members is compared in the methods that have both. The methods disagree on it if two put it in opposite orders, each by more than any stated margin, and it's otherwise too close to tell if one is within that margin. Signs are counted likewise. A percentage is null where the mean size is within the margin. Agreement between methods doesn't show that they're right.", "quantities": [{"quantity": "the relaxation volume with the Fermi level tied to the valence band's edge, in Å³", "methods_and_checks": ["Plane-wave PAW DFT, from supercells' stresses, with each method on its own lattice. Against measurements, and as a share of their mean size, HSE06 missed the volumes of 12 dopants in Si, Ge, GaAs and diamond by 20% on average, the pressure shifts of 16 levels in Si, Ge, GaAs and InP by 19%, and the traceless dipoles of 6 defects in Si and diamond by 26%, with every clear sign right. Most of those levels' shifts are largely the band's own. No other host was checked, and so no oxide or nitride."], "members": [{"member": "an interstitial As", "HSE06": 18.0, "DD-r²SCAN": 18.4, "r²SCAN": 18.3}, {"member": "an interstitial B", "HSE06": 1.1, "DD-r²SCAN": 1.0, "r²SCAN": 0.7}, {"member": "an interstitial C", "HSE06": 6.0, "DD-r²SCAN": 6.2, "r²SCAN": 6.0}, {"member": "an interstitial F", "HSE06": 5.5, "DD-r²SCAN": 5.7, "r²SCAN": 5.7}, {"member": "an interstitial H", "HSE06": 0.2, "DD-r²SCAN": 0.5, "r²SCAN": 0.4}, {"member": "an interstitial Ir", "HSE06": 8.1, "DD-r²SCAN": 8.2, "r²SCAN": 8.1}, {"member": "an interstitial N", "HSE06": 10.2, "DD-r²SCAN": 10.3, "r²SCAN": 10.3}, {"member": "an interstitial Nb", "HSE06": 4.5, "DD-r²SCAN": 5.0, "r²SCAN": 4.8}, {"member": "an interstitial Os", "HSE06": -1.5, "DD-r²SCAN": -1.5, "r²SCAN": -1.7}, {"member": "an interstitial Re", "HSE06": -1.8, "DD-r²SCAN": -1.7, "r²SCAN": -2.0}, {"member": "an interstitial Rh", "HSE06": 5.2, "DD-r²SCAN": 4.8, "r²SCAN": 4.1}, {"member": "an interstitial Ru", "HSE06": -0.3, "DD-r²SCAN": -0.4, "r²SCAN": -0.6}, {"member": "an interstitial Si", "HSE06": 10.9, "DD-r²SCAN": 11.0, "r²SCAN": 10.6}, {"member": "an interstitial Ta", "HSE06": 3.7, "DD-r²SCAN": 3.9, "r²SCAN": 3.6}, {"member": "an interstitial Tc", "HSE06": -0.1, "DD-r²SCAN": 0.0, "r²SCAN": -0.4}], "agreement": {"margin": 0.7, "all methods": {"on_each_member's_sign": {"agree": 11, "disagree": 0, "too_close_to_tell": 4}, "on_each_pair's_order": {"agree": 94, "disagree": 0, "too_close_to_tell": 11}}, "DD-r²SCAN against HSE06": {"on_each_member's_sign": {"agree": 12, "disagree": 0, "too_close_to_tell": 3}, "on_each_pair's_order": {"agree": 95, "disagree": 0, "too_close_to_tell": 10}, "mean_difference": 0.113, "mean_absolute_difference_as_percent_of_the_mean_size": 3.8, "mean_absolute_difference_in_changes_between_members_as_percent_of_their_mean_size": 3.9}, "r²SCAN against HSE06": {"on_each_member's_sign": {"agree": 11, "disagree": 0, "too_close_to_tell": 4}, "on_each_pair's_order": {"agree": 95, "disagree": 0, "too_close_to_tell": 10}, "mean_difference": -0.12, "mean_absolute_difference_as_percent_of_the_mean_size": 5.2, "mean_absolute_difference_in_changes_between_members_as_percent_of_their_mean_size": 6.2}}}]}